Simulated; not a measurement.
{"title": "Dissociative adsorption, on bare Pt(111): SiH₃(NiPr₂) dissociates at its bond to NiPr₂", "sort": "dissociative adsorption", "series": [{"series": "on several surfaces: SiH₃(NiPr₂) dissociates at its bond to NiPr₂", "what_changes": "the surface", "here": "bare Pt(111)"}, {"series": "on bare Pt(111): SiH₃L dissociates at its bond to L", "what_changes": "the ligand L", "here": "NiPr₂"}], "method": "The structures were to be converged with r²SCAN+rVV10 on a slab, in the DFT code, after any search for them with a learned potential.", "no_result": "The search with the potential found no path. Nor did the potential find a product that holds together.", "run_times": ["search for the step's paths with the learned potential PET-MAD and D3(BJ) (89 atoms): 5,292 s on 16 vCPUs (AMD EPYC).", "first guesses at the step's saddles with the learned potential PET-MAD and D3(BJ) (89 atoms): 239 s on 16 vCPUs (Intel Xeon).", "searches for saddles and their ends with a learned potential, and not DFT, 2 runs (89 atoms): 12 to 261 s each on one shared H100.", "relaxations with a learned potential, and not DFT, 2 runs (89 atoms): 44 to 62 s each on one shared H100.", "search for the lowest product with the learned potential PET-MAD and D3(BJ) (89 atoms): 342 s on 16 vCPUs (AMD EPYC).", "r²SCAN+rVV10 relaxation, with the learned potential PET-MAD choosing the steps (64 atoms): 266 s on 16 vCPUs (Intel Xeon).", "r²SCAN+rVV10 single point, with a search for lower electronic states (64 atoms): 1,598 s on 16 vCPUs (AMD EPYC).", "r²SCAN+rVV10 relaxation of a molecule in the DFT code, with the learned potential PET-MAD choosing the steps (25 atoms): 72 s on 8 vCPUs (AMD EPYC).", "r²SCAN+rVV10 single point of a molecule in the DFT code, with a search for lower electronic states (25 atoms): 72 s on 8 vCPUs (AMD EPYC)."]}